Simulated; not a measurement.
{"formula": "AgSiF6", "space_group": "P-1", "property": "phonon spectrum", "method": {"name": "harmonic phonons by finite displacements in r²SCAN", "program": "The DFT code for the forces and phonopy 4.13 for the interpolation, with our own scripts for the force constants and sums", "known_error": "In our tests of r²SCAN on magnetic insulators, mostly with a U, the highest optical frequency at Γ, without any longitudinal shift, was typically 1% from the measured one and at worst 35% (17 crystals), and the entropy, which lacks the spins' part, up to 22% too low (4)."}, "notes": ["The force constants are from frozen waves at 8 distinct wavevectors, on a superlattice that is at least 9 Å across. One further wave was calculated apart, and the interpolation doesn't use it.", "The LO–TO splitting is from Born charges and ε∞ found by perturbation theory with PBEsol+U, on the crystal as relaxed in PBEsol+U, with a U of 5 eV on Ag, so the longitudinal modes and the highest frequency are less sure than the rest.", "The optical frequencies at Γ are without the shift of the longitudinal modes.", "The sums over the modes are given whether or not the crystal survives to each temperature, and leave out anharmonicity, thermal expansion and the spins' part.", "An instability between the calculated wavevectors could be missed, as could a weak one to a uniform strain.", "The Debye temperature is that of a Debye spectrum with the same mean frequency, and can lie far from the usual one, which rests on the sound waves.", "The dispersion's lines are in the reciprocal axes of the conventional cell, and run from Γ up to the wave that doubles the primitive cell. A point with * is interpolated, which is least sure for the lowest branches, and can make a real mode imaginary. At ζ = 0 the longitudinal modes have their shift for that direction. On a superlattice under 10 Å across, a low mode with * can be off by half or more, as one was in our test of HfVGe. Here the interpolation may well make the lowest modes too soft.", "A negative frequency is an imaginary one.", "Wavevectors q are in the reciprocal axes of the conventional cell.", "The remaining notes are on the crystal's structure and ground state.", "r²SCAN can choose the wrong magnetic order, or give one to a crystal that really has none."], "caution": "Some of these results are doubtful; see the notes after them.", "structure": {"cell": {"a": 4.832, "b": 4.94, "c": 5.177, "alpha": 114.98, "beta": 90.67, "gamma": 117.09}, "sites": [["Ag", "1a", 0, 0, 0], ["Si", "1f", 0.5, 0, 0.5], ["F", "2i", 0.1666, 0.6238, 0.3022], ["F", "2i", 0.2906, 0.1523, 0.7279], ["F", "2i", 0.4299, 0.1549, 0.2808]], "relaxed_in": "r²SCAN", "starting_structure": "a guess, made by putting other elements into another crystal's structure, and relaxing or resizing it with learned potentials"}, "values": {"has_imaginary_modes": false, "highest_frequency_cm-1": 880, "optical_frequencies_at_gamma_cm-1": [102, 122, 135, 174, 194, 207, 242, 277, 342, 371, 392, 405, 417, 446, 485, 499, 507, 613, 621, 682, 811], "highest_longitudinal_frequency_at_gamma_cm-1": 880, "frequencies_at_zone_boundary_cm-1": {"q = (0, 1/2, 0)": [35, 49, 88, 90, 105, 130, 186, 187, 201, 248, 285, 341, 364, 391, 401, 414, 451, 490, 518, 551, 618, 629, 675, 846], "q = (1/2, 0, 0)": [60, 71, 82, 93, 110, 119, 172, 202, 240, 258, 273, 293, 364, 407, 425, 446, 473, 480, 490, 504, 590, 684, 693, 859], "q = (0, 1/2, 1/2)": [63, 79, 97, 103, 108, 121, 157, 201, 244, 249, 258, 323, 367, 403, 424, 444, 476, 477, 491, 513, 591, 682, 709, 840], "q = (1/2, 0, 1/2)": [69, 85, 88, 93, 124, 138, 167, 174, 194, 256, 277, 343, 350, 394, 412, 452, 479, 504, 510, 542, 624, 638, 673, 827], "q = (1/2, 1/2, 1/2)": [70, 83, 94, 105, 133, 135, 154, 170, 193, 254, 281, 341, 349, 400, 410, 452, 484, 498, 517, 535, 620, 641, 671, 827], "q = (0, 0, 1/2)": [72, 79, 84, 93, 105, 124, 162, 201, 247, 248, 254, 335, 373, 397, 422, 447, 478, 479, 481, 511, 587, 682, 718, 856], "q = (1/2, 1/2, 0)": [73, 90, 92, 99, 110, 119, 167, 204, 242, 249, 274, 293, 365, 409, 417, 446, 475, 475, 504, 526, 590, 681, 734, 823]}, "dispersion_cm-1": {"(ζ, 0, 0)": {"ζ = 0": [0, 0, 0, 102, 122, 135, 175, 207, 212, 243, 289, 342, 371, 392, 405, 417, 450, 492, 500, 507, 617, 675, 682, 852], "ζ = 1/8*": [22, 32, 43, 102, 121, 123, 184, 192, 225, 242, 288, 333, 371, 396, 412, 418, 450, 490, 497, 509, 614, 678, 683, 853], "ζ = 1/4*": [42, 60, 75, 95, 106, 121, 176, 196, 237, 242, 285, 315, 369, 401, 419, 433, 450, 487, 495, 509, 606, 682, 685, 855], "ζ = 3/8*": [56, 75, 78, 93, 104, 121, 171, 201, 240, 251, 278, 300, 366, 405, 423, 446, 459, 483, 492, 506, 595, 683, 691, 858], "ζ = 1/2": [60, 71, 82, 93, 110, 119, 172, 202, 240, 258, 273, 293, 364, 407, 425, 446, 473, 480, 490, 504, 590, 684, 693, 859]}, "(0, ζ, 0)": {"ζ = 0": [0, 0, 0, 102, 135, 154, 174, 196, 207, 243, 277, 343, 371, 392, 405, 417, 447, 485, 507, 512, 614, 624, 682, 879], "ζ = 1/8*": [-7, 14, 42, 99, 128, 149, 177, 196, 205, 243, 279, 342, 370, 391, 405, 416, 447, 486, 508, 519, 614, 624, 681, 876], "ζ = 1/4*": [12, 29, 77, 96, 114, 136, 181, 197, 199, 244, 282, 342, 367, 390, 404, 414, 447, 489, 514, 530, 615, 626, 678, 867], "ζ = 3/8*": [29, 43, 82, 102, 111, 123, 184, 191, 200, 247, 284, 341, 365, 390, 403, 413, 449, 490, 517, 544, 617, 628, 676, 853], "ζ = 1/2": [35, 49, 88, 90, 105, 130, 186, 187, 201, 248, 285, 341, 364, 391, 401, 414, 451, 490, 518, 551, 618, 629, 675, 846]}, "(0, 0, ζ)": {"ζ = 0": [0, 0, 0, 102, 126, 135, 194, 201, 207, 242, 277, 357, 371, 392, 405, 417, 450, 489, 499, 507, 617, 682, 711, 849], "ζ = 1/8*": [22, 28, 40, 102, 125, 130, 187, 195, 221, 243, 273, 353, 372, 394, 412, 418, 450, 487, 498, 508, 614, 682, 712, 850], "ζ = 1/4*": [44, 52, 74, 98, 118, 123, 174, 196, 234, 246, 266, 345, 373, 396, 419, 433, 450, 484, 494, 509, 604, 682, 714, 852], "ζ = 3/8*": [64, 68, 89, 95, 106, 122, 165, 199, 243, 248, 258, 338, 373, 397, 421, 447, 460, 482, 489, 510, 592, 682, 717, 855], "ζ = 1/2": [72, 79, 84, 93, 105, 124, 162, 201, 247, 248, 254, 335, 373, 397, 422, 447, 478, 479, 481, 511, 587, 682, 718, 856]}}, "density_of_states": {"bin_width_cm-1": 50, "percent_of_modes": [2, 12, 11, 8, 7, 6, 4, 6, 10, 10, 7, 1, 4, 6, 1, 0, 3, 1]}, "mean_frequency_cm-1": 350, "mean_frequency_by_element_cm-1": {"Ag": 141, "Si": 540, "F": 353}, "debye_temperature_of_the_mean_frequency_K": 671, "widest_gap_cm-1": 49, "branch_groups": [{"branches": 13, "range_cm-1": [0, 374], "kinetic_energy_percent": {"F": 73, "Ag": 22}}, {"branches": 7, "range_cm-1": [390, 551], "kinetic_energy_percent": {"F": 88, "Si": 11}}, {"branches": 3, "range_cm-1": [587, 762], "kinetic_energy_percent": {"F": 65, "Si": 35}}, {"branches": 1, "range_cm-1": [811, 880], "kinetic_energy_percent": {"Si": 59, "F": 41}}], "zero_point_energy_meV_per_atom": 65.0, "vibrational_free_energy_meV_per_atom": {"50 K": 65, "100 K": 62, "200 K": 51, "298 K": 33, "600 K": -60, "1000 K": -239}, "vibrational_entropy_J_per_K_mol_atoms": {"50 K": 2.2, "100 K": 6.5, "200 K": 14.7, "298 K": 21.6, "600 K": 36.6, "1000 K": 48.8}, "isochoric_heat_capacity_J_per_K_mol_atoms": {"50 K": 4.1, "100 K": 8.6, "200 K": 15.3, "298 K": 19.1, "600 K": 23.1, "1000 K": 24.2}, "isochoric_specific_heat_at_298_K_J_per_g_K": 0.612, "mean_on_site_force_constant_N_per_m": {"Ag": 191, "Si": 578, "F": 182}, "rms_displacement_along_one_axis_at_298_K_Å": null, "rms_displacement_along_one_axis_at_0_K_Å": null, "rms_displacement_by_axis_at_298_K_Å": null}, "ground_state": {"method": "r²SCAN", "program": "dft", "energy_above_hull_meV_per_atom": 4, "magnetic_order": "ferromagnetic", "kind_of_order_is_decided_in_this_method": false}, "notes_on_the_results": {"notes": ["No mode is imaginary at the wavevectors that were calculated. Between them the interpolation dips to 19i cm⁻¹ in a few modes, which is probably its own error. Calculated directly at q = (1/6, 0, −1/6), where it gave 16i, the lowest mode is 23 cm⁻¹. At its other dips, calculated directly, the lowest mode is 18 cm⁻¹ at q = (0, 1/6, 0).", "The zone's boundary is listed only where a wave doubles the cell. The softest mode there has 47% of its kinetic energy on Ag, 42% on F and 11% on Si, and moves the atoms mostly along a.", "The displacements are unsettled and may be far off, and the sums at 50 to 200 K are less sure than the rest, since they rest on the longest waves, which the interpolation makes too soft.", "The forces are those of its calculated ferromagnetic order at 0 K.", "The remaining notes are on the crystal's structure and ground state.", "The magnetic order is undecided, since the lowest states are too close to rank with confidence.", "The gap depends on the order: in r²SCAN and on the same k-points, another state, with opposed spins and no net moment, has a gap that is 0.10 eV wider.", "Without a U, the gap in r²SCAN of a compound with moments on an open d shell can be several times too narrow."]}, "run_times": {"this_property": ["r²SCAN single point, 151 runs (spin-polarised): from 14 s (8 atoms, 640 k-points) to 5.5 min (48 atoms, 96 k-points) on 16 vCPUs, summing to 3.1 h.", "PBEsol+U single point, 4 runs (8 atoms, spin-polarised): from 9 s (48 k-points, light settings) to 17 s (100 k-points) on 4 vCPUs (Intel Xeon), summing to 50 s.", "PBEsol+U search for the lowest filling of the orbitals, 2 runs (8 atoms, 3×3×3 k-mesh, spin-polarised, light settings): 7 s each on 4 vCPUs (Intel Xeon).", "PBEsol+U relaxation, 2 runs (8 atoms, spin-polarised): 10 s (100 k-points, 9 steps) and 17 s (392 k-points, 2 steps) on 16 vCPUs (Intel Xeon).", "PBEsol+U single point with band energies, 2 runs (8 atoms, 392 k-points, spin-polarised): 9 s (bands at 46 k-points) and 17 s (bands at 325 k-points) on 16 vCPUs.", "PBEsol+U DFPT permittivity and Born charges with their ground state (8 atoms, 180 k-points, further k-points of its own for the field's response, spin-polarised): 53 s on 16 vCPUs (Intel Xeon).", "phonopy, phonon spectrum and thermal properties from given force constants (8 atoms): 5 s on 4 vCPUs (AMD EPYC).", "phonopy, phonon density of states from given force constants (8 atoms): 2 s on 4 vCPUs (AMD EPYC).", "phonopy, phonon dispersion from given force constants (8 atoms): 2 s on 4 vCPUs (AMD EPYC).", "Together these used 51 vCPU-hours."]}}